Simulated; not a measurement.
{"property": "nucleation of a metal on a surface: a small cluster, flat against heaped", "metal": "Mo", "atoms": 3, "substrate": "W(110)", "series": ["Mo clusters on W(110), by the number of atoms", "Clusters of 3 atoms on W(110), by the metal", "Clusters of 3 Mo atoms, by the substrate"], "slab": "The slab was cut from the bulk crystal, and its lowest 48 atoms are held. Its cell has 96 atoms.", "method": "Plane-wave PAW DFT, with a dipole correction, a 3×3 k-mesh and 0.15 eV of Gaussian smearing, from which the energies are extrapolated to none. r²SCAN+rVV10 (cutoff 450 eV) chose the structures. RPBE (420 eV) and PBEsol (420 eV) relaxed those again wherever they give a value, with no wider search. Each of these has its own lattice constant. In the DFT code each final energy had a search for lower electronic states with collinear spins, which doesn't try every magnetic order. There is no spin–orbit, zero-point or thermal term, and no vibrations were calculated. The free atom is in each method's lowest state, which needn't be the real atom's.", "search": "The learned potentials PET-MAD-S v1.6.0 and PET-OMat-S v1.0.0 (with D3) relaxed 200 random, grown and altered starts, and any that split or came within 4.3 Å of its periodic image was dropped. r²SCAN+rVV10 at 450 eV on a 2×2 k-mesh shifted off Γ began to relax 4 of their low structures, and went on with 1, of which 1 had the full settings. A potential also chose some of the relaxations' steps, but every structure here ends on DFT's own forces (at most 0.06 eV/Å, or 0.08 in the other relaxed methods).", "definitions": "A cluster is heaped if an atom sits on top of others, or stands over 1.2 Å above one and clearly further from the slab, so an upright one counts. Any other is called flat, and can be tilted, puckered or even three-dimensional. Either may be a saddle. One under which a bond of the slab has parted counts apart, as reacted. Reactions, alloying and defects weren't searched for. But for their difference, the energies are of the lower of flat and heaped, and a positive binding is a gain.", "known_errors": "This method missed our own marks against measurements. In r²SCAN+rVV10, dimers' binding on metals had a median error of 47% (0.09 eV; always guessing the measured median gives 34%), too strong in 6 of 14, with the right sign in 10 of 11 changes over 0.1 eV. Lone atoms' binding, nearly all on metals, had a median error of 26% (0.53 eV; always guessing the measured median gives 15%), too strong in 21 of 26, with the right sign in 48 of 62 changes over 0.1 eV. Whether the flat cluster of six is the lower gave the observed wetting in 50 of 59 pairs, and wrongly said 'wets' in 9 and 'does not wet' in 0, while guessing that metals alone are wetted gets 50. No nitride, silica or passivated face was among these. A search of twice the effort from another seed, on 25 random pairs of this sort, ended over 0.1 eV lower for 8 of 129 structures and as much higher for 1 (by at most 1.2 eV, or 11% of that one's binding against free atoms). It found 6 forms that the first hadn't, and missed 3. With a denser mesh (and a metal one layer thicker) or a wider sheet, the binding per atom of 12 clusters of four against free atoms moved by at most 0.09 eV (2%). Heaped less flat moved by at most 0.11 eV (10% of its mean size), but for one case whose new search missed the lowest heap, by 2.0 eV.", "energies_eV": {"binding per atom, against lone adatoms": {"r²SCAN+rVV10": 0.15, "RPBE": 0.13, "PBEsol": 0.23}, "binding of the last atom, against a lone adatom": {"r²SCAN+rVV10": 0.3, "RPBE": 0.25, "PBEsol": 0.39}, "energy per atom over the bulk metal": {"r²SCAN+rVV10": 0.6, "RPBE": 0.47, "PBEsol": 0.68}, "binding per atom, against free atoms": {"r²SCAN+rVV10": 5.39, "RPBE": 5.18, "PBEsol": 6.44}}, "agreement_on_the_sign": {"binding per atom, against lone adatoms": "all 3 methods agree"}, "forms_not_found": {"heaped": "The potentials' search gave no heaped structure, so DFT tried none."}, "structures_in_r²SCAN+rVV10": {"surface_cell_ang": [[10.95, -7.74], [7.3, 10.33]], "flat": {"shape": "planar", "raised_atoms": 0, "distances_between_neighbours_ang": [2.6, 2.6], "each_atom's_nearest_in_the_slab_ang": ["W 2.47, W 2.56", "W 2.47, W 2.51", "W 2.47, W 2.51"], "heights_over_the_clean_slab's_highest_atom_but_H_ang": [2.01, 1.98, 1.98], "largest_move_of_a_slab_atom_but_H_ang": 0.08, "bader_charge_e": -0.24, "atoms'_Hirshfeld_moments_muB": [0.0, 0.0, 0.0], "moment_of_the_cell_muB": 0.0, "work_function_eV": 4.23, "binding_within_the_cluster_lifted_off_and_frozen_eV": 3.21, "binding_of_that_frozen_cluster_to_the_slab_eV": 12.96, "distance_to_its_periodic_image_ang": 9.1, "atoms_from_its_middle_ang": ["Mo 0.57 0.80 0.02", "Mo -2.03 0.84 -0.01", "Mo 1.47 -1.64 -0.01"], "nearest_slab_atoms_ang": ["W 2.47 -0.43 -1.91", "W -1.23 2.19 -1.91", "W -0.31 -0.44 -1.92", "W 0.61 -2.99 -1.94", "W -3.02 -0.42 -1.94", "W 1.51 2.14 -1.95", "W 3.35 -3.00 -1.91", "W -3.95 2.16 -1.91"]}}, "lone_adatom": {"binding_against_the_free_atom_eV": {"r²SCAN+rVV10": 5.24, "RPBE": 5.05, "PBEsol": 6.21}, "in_r²SCAN+rVV10": {"each_atom's_nearest_in_the_slab_ang": ["W 2.44, W 2.44, W 2.79"], "heights_over_the_clean_slab's_highest_atom_but_H_ang": [1.84], "largest_move_of_a_slab_atom_but_H_ang": 0.11, "bader_charge_e": -0.09, "atoms'_Hirshfeld_moments_muB": [0.0], "moment_of_the_cell_muB": 0.0, "work_function_eV": 4.62}}, "free_atom's_unpaired_electrons": {"r²SCAN+rVV10": 6.0, "RPBE": 6.0, "PBEsol": 6.0}, "bulk_metal_cohesive_energy_eV": {"r²SCAN+rVV10": 5.99, "RPBE": 5.65, "PBEsol": 7.12}, "clean_slab_in_r²SCAN+rVV10": {"work_function_eV": 4.98}, "other_runs": "Those of the lone adatom, the clean slab and the other references are in this pair's record of two atoms, and each smaller cluster's in its own.", "run_times": ["search for a cluster's structures on the learned potential PET-MAD-S v1.6.0 (99 atoms): 245 s on 8 vCPUs (Intel Xeon).", "search for a cluster's structures on the learned potential PET-OMat-S v1.0.0 (99 atoms): 216 s on 8 vCPUs (Intel Xeon).", "r²SCAN+rVV10 points of a first look at a cluster (first steps chosen on PET-MAD-S v1.6.0, corrected to them), in the DFT code, 2 runs (99 atoms): 359 to 420 s each on 16 vCPUs (AMD EPYC).", "r²SCAN+rVV10 points of a first look at a cluster (first steps chosen on PET-OMat-S v1.0.0, corrected to them), in the DFT code, 2 runs (99 atoms): 302 to 453 s each on 16 vCPUs (AMD EPYC).", "r²SCAN+rVV10 points that relax a cluster, with the search for lower states (first steps chosen on PET-OMat-S v1.0.0, corrected to them), in the DFT code (99 atoms): 713 s on 32 vCPUs (AMD EPYC).", "RPBE points that relax a cluster, with the search for lower states (first steps chosen on PET-OMat-S v1.0.0, corrected to them), in the DFT code (99 atoms): 244 s on 32 vCPUs (AMD EPYC).", "PBEsol points that relax a cluster, with the search for lower states (first steps chosen on PET-OMat-S v1.0.0, corrected to them), in the DFT code (99 atoms): 220 s on 32 vCPUs (AMD EPYC).", "r²SCAN+rVV10 single points of a cluster lifted off its slab, with the search for lower states, in the DFT code (3 atoms): 54 s on 8 vCPUs (AMD EPYC)."]}